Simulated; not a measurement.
{"material": "Pbcm TlF(001) on P6₃/m Ba₄Ta₂O₉(0001)", "family": "junctions of semiconductors and insulators", "design": {"substrate": "Ba4Ta2O9", "film": "TlF", "fit": 1}, "method": "One abrupt interface between two stoichiometric slabs in vacuum, at 0 K, with the film strained to the substrate. Indices are on the axes of each space group's standard setting. Each crystal was relaxed beforehand in r²SCAN+rVV10 in VASP. The learned potential PET-MAD ranked its faces and endings, and with D3 chose the arrangement, and but for magnetic metals and some other magnets set the film's thinning and inner displacements and each slab's far face, which DFT holds as they are. r²SCAN+rVV10 in our DFT code (PAW, 480 eV, dipole correction) relaxed up to 6 Å on each side of the interface, and the same atoms of each slab alone, for up to three pairs of endings. The values are those of the pair with the highest work of separation less the cost of its two cuts, which is the potential's less what the bare slabs gain in DFT. Band edges are those of the unstrained bulk crystals in HSE06, plus any spin–orbit shift from r²SCAN in VASP, lined up by the atoms' potentials in each slab's middle, and followed to the interface along any field there.", "check_against_measurements": {"summary": "The valence offsets were compared with published measurements on 103 pairs, whatever face was measured, and the conduction offsets on 40, many of them derived from measured gaps. They were 0.91 and 0.93 eV off (root mean square). Half of the valence offsets were within 0.38 eV, but 19 missed by over 1 eV, and the worst by 3.9 eV. Sorted afterwards, those with a face that is said to be made neutral by a partly filled plane, or with a warning of a field, did no better than predicting no change, and those with a gap of over 6 eV were about 1.2 eV off. The work and the dipole are unchecked. About a fifth of the library was added after this comparison: most of its magnets, ordered alloys and semimetals, every crystal of over 24 atoms, and those with Pr, Nd or a noble gas.", "properties": {"valence offset": {"bar": "missed, with a mean error in a change of 0.92 eV, against a bar of 0.35 and 1.76 for predicting no change", "least_change_taken_as_resolved": "0.95 eV"}, "conduction offset": {"bar": "missed, with a mean error in a change of 0.70 eV, against a bar of 0.35 and 1.42 for predicting no change", "least_change_taken_as_resolved": "0.95 eV"}}}, "warnings": ["Only those faces of Ba₄Ta₂O₉ that have small cells were tried, so it may have one of lower energy.", "Nothing tests how far the two crystals would react in time, or whether this interface could be grown. Other faces, endings or oxygen contents can give very different values."], "caution": "Some of these results are doubtful; see the notes after them.", "substrate": {"formula": "Ba4Ta2O9", "space_group": "P6_3/m", "lattice_lengths_A": [6.069, 6.069, 16.417], "face": "(0001)", "cells_in_the_ending": 2, "outer_planes_before_relaxing": "Ba, O₆ at 1.8 Å, Ba₂ at 2.2 Å, Ta₂ at 2.6 Å", "on_the_relaxed_bare_face": "each element's outermost atom lies at a depth of 0.0 Å for Ba, 1.3 Å for O and 2.3 Å for Ta", "hse06_gap_eV": 5.6, "r2scan_rvv10_gap_without_spin_orbit_coupling_eV": 4.56, "spin_orbit_coupling_included": true, "bare_ionisation_energy_eV": 4.29, "bare_electron_affinity_eV": -1.31}, "film": {"formula": "TlF", "space_group": "Pbcm", "lattice_lengths_A": [6.046, 5.356, 5.044], "face": "(001)", "cells_in_the_ending": 1, "outer_planes_before_relaxing": "Tl₂F₂, Tl₂F₂ at 2.5 Å", "on_the_relaxed_bare_face": "each element's outermost atom lies at a depth of 0.0 Å for Tl and 0.1 Å for F", "note": "The lattice lengths are the unstrained crystal's, and the bare levels the strained film's.", "hse06_gap_eV": 3.49, "r2scan_rvv10_gap_without_spin_orbit_coupling_eV": 3.12, "spin_orbit_coupling_included": true, "bare_ionisation_energy_eV": 6.3, "bare_electron_affinity_eV": 2.8}, "fit": "2 cells of TlF(001) on 2 of Ba₄Ta₂O₉(0001), with [100] along [11-20], in 63.8 Å² and 154 atoms; the film is strained by +0.4% and −1.8% in the plane and +1.0% along its normal", "values": {"valence_offset_eV": 0.38, "conduction_offset_eV": -1.73, "work_of_separation_J_per_m2": 0.75, "shortest_distance_across_A": 2.45, "interface_dipole_eV": 2.39, "alignment": "straddling (type I), with the lower conduction edge in TlF and the higher valence edge in TlF"}, "standard_errors": {}, "definitions": {"valence_offset_eV": "The film's valence edge less the substrate's.", "conduction_offset_eV": "The film's conduction edge less the substrate's.", "work_of_separation_J_per_m2": "The energy to part the interface into two relaxed slabs, with the film still strained.", "shortest_distance_across_A": "The shortest distance between an atom of the substrate and one of the film.", "interface_dipole_eV": "How far joining raises the film's levels against the substrate's, from where a common vacuum level puts them."}, "search": ["the learned potential PET-MAD, with D3's dispersion, relaxed 32 placings, and has a work of separation of 0.79 J/m² for this one", "Ba₄Ta₂O₉(0001) is made neutral by a partly filled outer plane, and ends, before relaxing and in 2 cells of its face, in Ba, O₆ at 1.8 Å, Ba₂ at 2.2 Å, Ta₂ at 2.6 Å", "TlF ends, before relaxing and in one cell of its face, in Tl₂F₂, Tl₂F₂ at 2.5 Å"], "other_endings": [], "bonding": "shortest distance across 2.45 Å (Tl–O, the film's atom first); contacts within 1.17 times their covalent radii and 0.7 Å of both atoms' shortest: Tl–O 1.6 per nm² at 2.45 Å, F–Ba 4.7 per nm² at 2.52–2.65 Å, Tl–Ba 1.6 per nm² at 4.15 Å", "structure": {"cell_A": [[6.069, 0.0, 0.0], [0.0, 10.513, 0.0], [0.0, 0.0, 57.6]], "symbols": "Ba O O O O O O Ba Ba Ta Ta Ba O O O Ba O O O Ta Ta Ba Ba O O O O O O Ba Ba O O O O O O Ba Ba Ta Ta Ba O O O Ba O O O Ta Ta Ba Ba O O O O O O Ba Ba O O O O O O Ba Ba Ta Ta Ba O O O Ba O O O Ta Ta Ba Ba O O O O O O Ba Tl Tl F F Tl Tl F F Tl Tl F F Tl Tl F F Tl Tl F F Tl Tl F F Tl Tl F F Tl Tl F F Tl Tl F F Tl Tl F F Tl Tl F F Tl Tl F F Tl Tl F F Tl Tl F F Tl Tl F F Tl Tl F F", "substrate_atoms": 90, "positions_from_the_learned_potential_A": [[0.04, 10.47, 6.64], [4.8, 9.13, 8.12], [2.01, 10.03, 7.95], [2.61, 7.18, 8.15], [1.55, 4.03, 8.17], [4.76, 4.54, 8.2], [5.71, 1.76, 8.12], [3.03, 1.91, 8.6], [0.04, 6.81, 8.47], [3.09, 8.76, 8.96], [6.05, 3.47, 8.98], [6.07, 0.0, 10.55], [1.6, 8.31, 10.42], [3.35, 10.29, 10.46], [4.21, 7.77, 10.45], [3.04, 5.26, 10.3], [4.61, 2.93, 10.5], [0.26, 5.0, 10.46], [1.18, 2.47, 10.49], [3.03, 8.76, 11.95], [-0.0, 3.5, 11.95], [3.03, 1.75, 12.4], [-0.0, 7.01, 12.4], [2.62, 7.12, 12.79], [4.66, 9.22, 12.79], [1.82, 9.94, 12.79], [5.65, 1.86, 12.79], [1.63, 3.97, 12.79], [4.85, 4.69, 12.79], [0.0, 0.0, 14.57], [3.03, 5.26, 14.57], [3.45, 3.39, 16.34], [1.4, 1.29, 16.34], [4.25, 0.57, 16.34], [0.42, 8.65, 16.34], [4.44, 6.55, 16.34], [1.21, 5.83, 16.34], [3.03, 8.76, 16.74], [-0.0, 3.5, 16.74], [3.03, 1.75, 17.19], [-0.0, 7.01, 17.19], [0.0, 0.0, 18.67], [4.49, 2.26, 18.67], [2.74, 0.23, 18.67], [1.87, 2.76, 18.67], [3.03, 5.26, 18.67], [1.46, 7.52, 18.67], [5.78, 5.49, 18.67], [4.9, 8.02, 18.67], [3.03, 1.75, 20.16], [-0.0, 7.01, 20.16], [3.03, 8.76, 20.61], [-0.0, 3.5, 20.61], [1.4, 1.29, 21.0], [4.25, 0.57, 21.0], [3.45, 3.39, 21.0], [4.44, 6.55, 21.0], [1.21, 5.83, 21.0], [0.42, 8.65, 21.0], [0.0, 0.0, 22.78], [3.03, 5.26, 22.78], [4.66, 9.22, 24.55], [1.82, 9.94, 24.55], [2.62, 7.12, 24.55], [1.63, 3.97, 24.55], [4.85, 4.69, 24.55], [5.65, 1.86, 24.55], [3.03, 1.75, 24.95], [-0.0, 7.01, 24.95], [3.03, 8.76, 25.39], [6.07, 3.5, 25.4], [6.05, 0.01, 26.88], [1.55, 8.24, 26.82], [3.28, 10.29, 26.89], [4.19, 7.81, 26.93], [3.02, 5.24, 26.89], [4.6, 2.97, 26.87], [0.28, 4.99, 26.9], [1.17, 2.49, 26.89], [2.93, 8.76, 28.35], [6.07, 3.49, 28.38], [3.03, 1.69, 28.8], [5.97, 7.09, 28.92], [2.57, 7.09, 29.18], [4.38, 9.37, 29.43], [1.57, 9.84, 29.1], [5.65, 1.82, 29.17], [1.61, 3.94, 29.25], [4.79, 4.63, 29.18], [3.1, 5.25, 30.91], [0.23, 7.38, 50.96], [3.31, 10.01, 50.95], [5.7, 9.85, 50.83], [3.91, 7.22, 50.83], [3.22, 7.45, 48.36], [0.32, 4.82, 48.37], [3.93, 4.97, 48.43], [5.68, 7.59, 48.43], [0.32, 7.3, 45.79], [3.22, 9.95, 45.79], [5.65, 9.72, 45.78], [3.96, 7.09, 45.79], [3.21, 7.47, 43.24], [0.32, 4.82, 43.24], [3.97, 5.05, 43.24], [5.64, 7.69, 43.24], [0.32, 7.3, 40.69], [3.22, 9.95, 40.69], [5.65, 9.72, 40.69], [3.96, 7.09, 40.69], [3.21, 7.47, 38.15], [0.32, 4.82, 38.15], [3.97, 5.05, 38.14], [5.64, 7.69, 38.14], [0.24, 7.45, 35.64], [3.23, 9.86, 35.49], [5.63, 9.82, 35.71], [3.94, 7.23, 35.61], [3.22, 8.63, 31.74], [0.21, 4.88, 33.22], [3.91, 4.8, 33.25], [5.11, 6.9, 31.34], [0.23, 2.12, 50.96], [3.31, 4.76, 50.95], [5.7, 4.59, 50.83], [3.91, 1.97, 50.83], [3.22, 2.2, 48.36], [0.32, 10.07, 48.37], [3.93, 10.23, 48.43], [5.68, 2.33, 48.43], [0.32, 2.04, 45.79], [3.22, 4.7, 45.79], [5.65, 4.46, 45.78], [3.96, 1.83, 45.79], [3.21, 2.21, 43.24], [0.32, 10.07, 43.24], [3.97, 10.31, 43.24], [5.64, 2.43, 43.24], [0.32, 2.04, 40.69], [3.22, 4.7, 40.69], [5.65, 4.46, 40.69], [3.96, 1.83, 40.69], [3.21, 2.21, 38.15], [0.32, 10.07, 38.15], [3.97, 10.31, 38.14], [5.64, 2.43, 38.14], [0.24, 1.9, 35.43], [3.14, 4.81, 35.64], [5.64, 4.55, 35.57], [3.82, 1.97, 35.26], [3.38, 2.09, 32.91], [0.1, 0.22, 30.96], [4.17, 10.34, 33.06], [5.73, 2.53, 32.94]], "relaxed_positions_A": [[0.04, 10.47, 6.64], [4.8, 9.13, 8.12], [2.01, 10.03, 7.95], [2.61, 7.18, 8.15], [1.55, 4.03, 8.17], [4.76, 4.54, 8.2], [5.71, 1.76, 8.12], [3.03, 1.91, 8.6], [0.04, 6.81, 8.47], [3.09, 8.76, 8.96], [6.05, 3.47, 8.98], [6.07, 0.0, 10.55], [1.6, 8.31, 10.42], [3.35, 10.29, 10.46], [4.21, 7.77, 10.45], [3.04, 5.26, 10.3], [4.61, 2.93, 10.5], [0.26, 5.0, 10.46], [1.18, 2.47, 10.49], [3.03, 8.76, 11.95], [0.0, 3.5, 11.95], [3.03, 1.75, 12.4], [0.0, 7.01, 12.4], [2.62, 7.12, 12.79], [4.66, 9.22, 12.79], [1.82, 9.94, 12.79], [5.65, 1.86, 12.79], [1.63, 3.97, 12.79], [4.85, 4.69, 12.79], [0.0, 0.0, 14.57], [3.03, 5.26, 14.57], [3.45, 3.39, 16.34], [1.4, 1.29, 16.34], [4.25, 0.57, 16.34], [0.42, 8.65, 16.34], [4.44, 6.55, 16.34], [1.21, 5.83, 16.34], [3.03, 8.76, 16.74], [0.0, 3.5, 16.74], [3.03, 1.75, 17.19], [0.0, 7.01, 17.19], [0.0, 0.0, 18.67], [4.49, 2.26, 18.67], [2.74, 0.23, 18.67], [1.87, 2.76, 18.67], [3.03, 5.26, 18.67], [1.46, 7.52, 18.67], [5.78, 5.49, 18.67], [4.9, 8.02, 18.67], [3.03, 1.75, 20.16], [0.0, 7.01, 20.16], [3.03, 8.76, 20.61], [0.0, 3.5, 20.61], [1.4, 1.29, 21.0], [4.25, 0.57, 21.0], [3.45, 3.39, 21.0], [4.44, 6.55, 21.0], [1.21, 5.83, 21.0], [0.42, 8.65, 21.0], [0.0, 0.0, 22.78], [3.03, 5.26, 22.78], [4.66, 9.22, 24.55], [1.82, 9.94, 24.55], [2.62, 7.12, 24.55], [1.63, 3.97, 24.55], [4.85, 4.69, 24.55], [5.65, 1.86, 24.55], [3.03, 1.75, 24.95], [0.0, 7.01, 24.95], [3.03, 8.76, 25.38], [6.07, 3.5, 25.39], [6.05, 0.01, 26.87], [1.55, 8.23, 26.83], [3.29, 10.28, 26.89], [4.19, 7.81, 26.93], [3.02, 5.24, 26.88], [4.6, 2.96, 26.87], [0.28, 4.99, 26.9], [1.17, 2.49, 26.88], [2.94, 8.76, 28.34], [6.06, 3.48, 28.37], [3.03, 1.69, 28.79], [5.97, 7.08, 28.91], [2.58, 7.09, 29.18], [4.38, 9.36, 29.44], [1.58, 9.85, 29.08], [5.65, 1.81, 29.17], [1.61, 3.94, 29.24], [4.78, 4.62, 29.17], [3.09, 5.24, 30.9], [0.25, 7.39, 50.92], [3.32, 10.03, 50.91], [5.71, 9.86, 50.79], [3.92, 7.24, 50.78], [3.23, 7.47, 48.32], [0.33, 4.83, 48.32], [3.94, 4.99, 48.39], [5.7, 7.61, 48.39], [0.33, 7.32, 45.74], [3.24, 9.97, 45.74], [5.66, 9.74, 45.74], [3.97, 7.11, 45.74], [3.23, 7.48, 43.2], [0.34, 4.83, 43.2], [3.98, 5.07, 43.19], [5.65, 7.71, 43.19], [0.33, 7.32, 40.65], [3.24, 9.97, 40.65], [5.66, 9.74, 40.65], [3.97, 7.11, 40.65], [3.23, 7.48, 38.1], [0.34, 4.83, 38.1], [3.98, 5.07, 38.1], [5.65, 7.71, 38.1], [0.24, 7.47, 35.6], [3.21, 9.88, 35.48], [5.6, 9.81, 35.7], [3.95, 7.22, 35.58], [3.25, 8.61, 31.78], [0.21, 4.89, 33.22], [3.91, 4.82, 33.25], [5.11, 6.9, 31.34], [0.25, 2.14, 50.92], [3.32, 4.77, 50.91], [5.71, 4.61, 50.79], [3.92, 1.98, 50.78], [3.23, 2.21, 48.32], [0.33, 10.09, 48.32], [3.94, 10.24, 48.39], [5.7, 2.35, 48.39], [0.33, 2.06, 45.74], [3.24, 4.71, 45.74], [5.66, 4.48, 45.74], [3.97, 1.85, 45.74], [3.23, 2.23, 43.2], [0.34, 10.09, 43.2], [3.98, 10.33, 43.19], [5.65, 2.45, 43.19], [0.33, 2.06, 40.65], [3.24, 4.71, 40.65], [5.66, 4.48, 40.65], [3.97, 1.85, 40.65], [3.23, 2.23, 38.1], [0.34, 10.09, 38.1], [3.98, 10.33, 38.1], [5.65, 2.45, 38.1], [0.24, 1.91, 35.4], [3.14, 4.81, 35.62], [5.61, 4.53, 35.56], [3.83, 1.96, 35.26], [3.38, 2.09, 32.9], [0.1, 0.18, 30.93], [4.17, 10.36, 33.1], [5.72, 2.57, 32.95]], "largest_force_eV_per_A": 0.06}, "notes_on_the_results": {"warnings": ["Ba₄Ta₂O₉'s bare levels, and so the dipole, are those of its partly filled plane, and may be far from a real surface's. So may the line-up, where the crystals hardly bond.", "The joined cell has rearranged, moving an atom of Tl in TlF by 2.2 Å, and another search could end elsewhere."]}, "run_times": ["structure search with the learned potential PET-MAD and D3 (154 atoms): 341 s on 16 vCPUs (AMD EPYC).", "r²SCAN+rVV10 potentials and edges of a bulk crystal in our DFT code, 2 runs (8 to 30 atoms): 4 to 9 s each on 16 vCPUs (AMD EPYC).", "HSE06 band edges of a bulk crystal in our DFT code (30 atoms): 21 s on 60 vCPUs (AMD EPYC).", "HSE06 band edges of a bulk crystal in our DFT code (8 atoms): 8 s on 16 vCPUs (AMD EPYC).", "r²SCAN+rVV10 relaxation of a slab in our DFT code, 3 runs (64 to 154 atoms): 48 to 391 s each on 16 vCPUs (AMD EPYC).", "r²SCAN+rVV10 single point of a slab in our DFT code, 3 runs (64 to 154 atoms): 44 to 129 s each on 16 vCPUs (AMD EPYC, Intel Xeon)."]}